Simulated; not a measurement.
{"material": "R-3m NaScO₂(0001) on P-43m Cu₃VS₄(110)", "family": "junctions of semiconductors and insulators", "design": {"substrate": "Cu3VS4", "film": "NaScO2", "fit": 1}, "method": "One abrupt interface between two stoichiometric slabs in vacuum, at 0 K, with the film strained to the substrate. Indices are on the axes of each space group's standard setting. Each crystal was relaxed beforehand in r²SCAN+rVV10 in VASP. The learned potential PET-MAD ranked its faces and endings, and with D3 chose the arrangement, and but for magnetic metals and some other magnets set the film's thinning and inner displacements and each slab's far face, which DFT holds as they are. r²SCAN+rVV10 in our DFT code (PAW, 480 eV, dipole correction) relaxed up to 6 Å on each side of the interface, and the same atoms of each slab alone, for up to three pairs of endings. The values are those of the pair with the highest work of separation less the cost of its two cuts, which is the potential's less what the bare slabs gain in DFT. Band edges are those of the unstrained bulk crystals in HSE06, plus any spin–orbit shift from r²SCAN in VASP, lined up by the atoms' potentials in each slab's middle, and followed to the interface along any field there.", "check_against_measurements": {"summary": "The valence offsets were compared with published measurements on 103 pairs, whatever face was measured, and the conduction offsets on 40, many of them derived from measured gaps. They were 0.91 and 0.93 eV off (root mean square). Half of the valence offsets were within 0.38 eV, but 19 missed by over 1 eV, and the worst by 3.9 eV. Sorted afterwards, those with a face that is said to be made neutral by a partly filled plane, or with a warning of a field, did no better than predicting no change, and those with a gap of over 6 eV were about 1.2 eV off. The work and the dipole are unchecked. About a fifth of the library was added after this comparison: most of its magnets, ordered alloys and semimetals, every crystal of over 24 atoms, and those with Pr, Nd or a noble gas.", "properties": {"valence offset": {"bar": "missed, with a mean error in a change of 0.92 eV, against a bar of 0.35 and 1.76 for predicting no change", "least_change_taken_as_resolved": "0.95 eV"}, "conduction offset": {"bar": "missed, with a mean error in a change of 0.70 eV, against a bar of 0.35 and 1.42 for predicting no change", "least_change_taken_as_resolved": "0.95 eV"}}}, "known_limit": "Our DFT code often warns that a k-mesh, which is shifted off Γ, lacks the crystal's symmetry. For 107 bulk crystals with that warning, the HSE06 gaps were within 0.1 eV of VASP's. Its effect on the slabs is untested.", "warnings": ["Nothing tests how far the two crystals would react in time, or whether this interface could be grown. Other faces, endings or oxygen contents can give very different values."], "caution": "Some of these results are doubtful; see the notes after them.", "substrate": {"formula": "Cu3VS4", "space_group": "P-43m", "lattice_lengths_A": [5.342, 5.342, 5.342], "face": "(110)", "cells_in_the_ending": 1, "outer_planes_before_relaxing": "CuS, CuVS₂ at 1.9 Å (the cut goes through a plane of Cu₂S₂, and leaves it partly filled, with CuS)", "on_the_relaxed_bare_face": "each element's outermost atom lies at a depth of 0.0 Å for S, 1.6 Å for V and 1.7 Å for Cu", "hse06_gap_eV": 2.0, "r2scan_rvv10_gap_without_spin_orbit_coupling_eV": 1.19, "spin_orbit_coupling_included": true, "bare_ionisation_energy_eV": 6.72, "bare_electron_affinity_eV": 4.72}, "film": {"formula": "NaScO2", "space_group": "R-3m", "lattice_lengths_A": [3.155, 3.155, 16.061], "face": "(0001)", "cells_in_the_ending": 2, "outer_planes_before_relaxing": "Na, O₂ at 1.6 Å, Sc₂ at 2.7 Å", "on_the_relaxed_bare_face": "each element's outermost atom lies at a depth of 0.0 Å for Na, 1.3 Å for O and 2.4 Å for Sc", "note": "The lattice lengths are the unstrained crystal's, and the bare levels the strained film's.", "hse06_gap_eV": 5.79, "r2scan_rvv10_gap_without_spin_orbit_coupling_eV": 4.54, "spin_orbit_coupling_included": false, "bare_ionisation_energy_eV": 2.43, "bare_electron_affinity_eV": -3.36}, "fit": "10 cells of NaScO₂(0001) on 2 of Cu₃VS₄(110), with [1-100] along [001], in 80.7 Å² and 256 atoms; the film is strained by −2.2% and −4.2% in the plane and +1.4% along its normal", "values": {"valence_offset_eV": -1.46, "conduction_offset_eV": 2.33, "work_of_separation_J_per_m2": 1.28, "shortest_distance_across_A": 1.93, "interface_dipole_eV": -5.75, "alignment": "straddling (type I), with the lower conduction edge in Cu₃VS₄ and the higher valence edge in Cu₃VS₄"}, "standard_errors": {"valence_offset_eV": 0.07, "conduction_offset_eV": 0.07, "interface_dipole_eV": 0.07}, "definitions": {"valence_offset_eV": "The film's valence edge less the substrate's.", "conduction_offset_eV": "The film's conduction edge less the substrate's.", "work_of_separation_J_per_m2": "The energy to part the interface into two relaxed slabs, with the film still strained.", "shortest_distance_across_A": "The shortest distance between an atom of the substrate and one of the film.", "interface_dipole_eV": "How far joining raises the film's levels against the substrate's, from where a common vacuum level puts them.", "standard_errors": "Rough allowances for tied endings, a field in a slab, charge in r²SCAN's bands or a semimetal's gap on the k-mesh. They aren't statistical, and leave out the method's own error."}, "search": ["the learned potential PET-MAD, with D3's dispersion, relaxed 32 placings, and has a work of separation of 1.30 J/m² for this one", "Cu₃VS₄ ends, before relaxing and in one cell of its face, in CuS, CuVS₂ at 1.9 Å (the cut goes through a plane of Cu₂S₂, and leaves it partly filled, with CuS)", "NaScO₂(0001) is made neutral by a partly filled outer plane, and ends, before relaxing and in 2 cells of its face, in Na, O₂ at 1.6 Å, Sc₂ at 2.7 Å"], "other_endings": [], "bonding": "shortest distance across 1.93 Å (O–Cu, the film's atom first); contacts within 1.17 times their covalent radii and 0.7 Å of both atoms' shortest: O–Cu 7.4 per nm² at 1.93–2.16 Å, Na–S 8.7 per nm² at 2.88–3.12 Å, Na–V 2.5 per nm² at 3.21–3.44 Å, Na–Cu 1.2 per nm² at 3.39 Å", "structure": {"cell_A": [[5.342, 0.0, 0.0], [0.0, 15.11, 0.0], [0.0, 0.0, 60.48]], "symbols": "Cu S Cu V S S S Cu Cu S Cu V S S S Cu Cu S Cu V S S S Cu Cu S Cu V S S S Cu Cu S Cu V S S S Cu Cu S Cu V S S S Cu Cu S Cu V S S S Cu Cu S Cu V S S S Cu Cu S Cu V S S S Cu Cu S Cu V S S S Cu Cu S Cu V S S S Cu Cu S Cu V S S S Cu Na O O Sc Sc O O Na Na O O Sc Sc O O Na Na O O Sc Sc O O Na Na O O Sc Sc O O Na Na O O Sc Sc O O Na Na O O Sc Sc O O Na Na O O Sc Sc O O Na Na O O Sc Sc O O Na Na O O Sc Sc O O Na Na O O Sc Sc O O Na Na O O Sc Sc O O Na Na O O Sc Sc O O Na Na O O Sc Sc O O Na Na O O Sc Sc O O Na Na O O Sc Sc O O Na Na O O Sc Sc O O Na Na O O Sc Sc O O Na Na O O Sc Sc O O Na Na O O Sc Sc O O Na Na O O Sc Sc O O Na", "substrate_atoms": 96, "positions_from_the_learned_potential_A": [[2.9, 1.99, 8.05], [3.96, 0.12, 7.69], [5.34, 0.02, 9.5], [2.67, 15.09, 9.5], [1.36, 1.86, 9.58], [1.43, 5.79, 9.46], [3.94, 15.08, 11.3], [2.63, 5.66, 11.39], [2.69, 1.87, 11.43], [3.94, 3.78, 11.51], [0.0, 3.78, 13.3], [2.67, 3.78, 13.3], [1.4, 5.58, 13.3], [1.4, 1.98, 13.3], [3.95, 3.78, 15.11], [2.67, 1.89, 15.19], [2.67, 5.67, 15.19], [3.95, 0.0, 15.28], [0.0, 0.0, 17.08], [2.67, 0.0, 17.08], [1.4, 1.8, 17.08], [1.4, 5.75, 17.08], [3.95, 0.0, 18.88], [2.67, 5.67, 18.97], [2.67, 1.89, 18.97], [3.95, 3.78, 19.06], [0.0, 3.78, 20.86], [2.67, 3.78, 20.86], [1.4, 5.58, 20.86], [1.4, 1.98, 20.86], [3.95, 3.78, 22.66], [2.67, 1.89, 22.75], [2.67, 5.67, 22.75], [3.95, 0.0, 22.83], [0.01, 15.07, 24.62], [2.67, 15.1, 24.62], [1.37, 1.78, 24.59], [1.4, 5.78, 24.65], [3.96, 0.02, 26.41], [2.63, 5.7, 26.59], [2.66, 1.89, 26.43], [3.89, 3.79, 26.52], [0.01, 3.69, 28.23], [2.66, 3.67, 28.34], [1.43, 5.47, 28.53], [1.39, 1.9, 28.3], [3.98, 3.26, 30.0], [4.42, 4.19, 31.79], [2.9, 9.54, 8.05], [3.96, 7.68, 7.69], [5.34, 7.58, 9.5], [2.67, 7.54, 9.5], [1.36, 9.42, 9.58], [1.43, 13.35, 9.46], [3.94, 7.52, 11.3], [2.63, 13.21, 11.39], [2.69, 9.42, 11.43], [3.94, 11.33, 11.51], [0.0, 11.33, 13.3], [2.67, 11.33, 13.3], [1.4, 13.13, 13.3], [1.4, 9.53, 13.3], [3.95, 11.33, 15.11], [2.67, 9.44, 15.19], [2.67, 13.22, 15.19], [3.95, 7.55, 15.28], [0.0, 7.55, 17.08], [2.67, 7.55, 17.08], [1.4, 9.36, 17.08], [1.4, 13.31, 17.08], [3.95, 7.55, 18.88], [2.67, 13.22, 18.97], [2.67, 9.44, 18.97], [3.95, 11.33, 19.06], [0.0, 11.33, 20.86], [2.67, 11.33, 20.86], [1.4, 13.13, 20.86], [1.4, 9.53, 20.86], [3.95, 11.33, 22.66], [2.67, 9.44, 22.75], [2.67, 13.22, 22.75], [3.95, 7.55, 22.83], [0.01, 7.58, 24.65], [2.68, 7.57, 24.66], [1.42, 9.38, 24.68], [1.41, 13.28, 24.64], [3.95, 7.56, 26.47], [2.71, 13.22, 26.5], [2.68, 9.46, 26.62], [4.0, 11.34, 26.62], [0.13, 11.42, 28.36], [2.8, 11.45, 28.45], [1.53, 13.22, 28.45], [1.55, 9.64, 28.62], [4.1, 11.62, 30.17], [4.4, 13.06, 31.72], [2.61, 13.01, 52.79], [4.28, 13.01, 51.38], [1.69, 11.5, 51.46], [0.73, 13.01, 50.38], [3.43, 11.5, 50.25], [2.5, 13.01, 49.15], [5.22, 11.5, 49.18], [1.62, 11.49, 47.62], [4.31, 13.01, 47.61], [3.41, 11.5, 46.03], [0.74, 13.01, 46.03], [5.19, 11.5, 44.89], [2.52, 13.01, 44.89], [1.62, 11.5, 43.74], [4.29, 13.01, 43.74], [0.74, 13.01, 42.17], [3.41, 11.5, 42.17], [2.52, 13.01, 40.6], [5.19, 11.5, 40.6], [4.3, 13.01, 39.46], [1.63, 11.5, 39.46], [0.73, 13.01, 38.31], [3.4, 11.5, 38.31], [5.17, 11.49, 36.74], [2.53, 13.01, 36.74], [1.64, 11.51, 35.22], [4.28, 13.03, 35.17], [3.4, 11.47, 34.02], [0.74, 13.0, 34.11], [5.21, 11.52, 33.02], [2.49, 13.01, 32.89], [1.53, 11.43, 31.4], [2.61, 0.92, 52.79], [4.28, 0.92, 51.38], [1.69, 14.52, 51.46], [0.73, 0.92, 50.38], [3.43, 14.52, 50.25], [2.5, 0.92, 49.15], [5.22, 14.52, 49.18], [1.62, 14.52, 47.62], [4.31, 0.92, 47.61], [3.41, 14.52, 46.03], [0.74, 0.92, 46.03], [5.19, 14.52, 44.89], [2.52, 0.92, 44.89], [1.62, 14.52, 43.74], [4.29, 0.92, 43.74], [0.74, 0.92, 42.17], [3.41, 14.52, 42.17], [2.52, 0.92, 40.6], [5.19, 14.52, 40.6], [4.3, 0.92, 39.46], [1.63, 14.52, 39.46], [0.73, 0.92, 38.31], [3.4, 14.52, 38.31], [5.18, 14.53, 36.73], [2.51, 0.92, 36.73], [1.63, 14.54, 35.17], [4.29, 0.91, 35.13], [3.38, 14.53, 34.0], [0.71, 0.91, 33.99], [5.18, 14.46, 32.85], [2.45, 0.92, 32.88], [1.74, 14.5, 31.23], [2.61, 3.94, 52.79], [4.28, 3.94, 51.38], [1.69, 2.43, 51.46], [0.73, 3.94, 50.38], [3.43, 2.43, 50.25], [2.5, 3.94, 49.15], [5.22, 2.43, 49.18], [1.62, 2.43, 47.62], [4.31, 3.94, 47.61], [3.41, 2.43, 46.03], [0.74, 3.94, 46.03], [5.19, 2.43, 44.89], [2.52, 3.94, 44.89], [1.62, 2.43, 43.74], [4.29, 3.94, 43.74], [0.74, 3.94, 42.17], [3.41, 2.43, 42.17], [2.52, 3.94, 40.6], [5.19, 2.43, 40.6], [4.3, 3.94, 39.46], [1.63, 2.43, 39.46], [0.73, 3.94, 38.31], [3.4, 2.43, 38.31], [5.17, 2.41, 36.73], [2.52, 3.93, 36.75], [1.63, 2.4, 35.18], [4.28, 3.93, 35.18], [3.4, 2.42, 33.98], [0.74, 3.93, 34.14], [5.21, 2.47, 32.96], [2.48, 3.96, 32.93], [1.55, 2.42, 31.32], [2.61, 6.96, 52.79], [4.28, 6.96, 51.38], [1.69, 5.45, 51.46], [0.73, 6.96, 50.38], [3.43, 5.45, 50.25], [2.5, 6.96, 49.15], [5.22, 5.45, 49.18], [1.62, 5.45, 47.62], [4.31, 6.96, 47.61], [3.41, 5.45, 46.03], [0.74, 6.96, 46.03], [5.19, 5.45, 44.89], [2.52, 6.96, 44.89], [1.62, 5.45, 43.74], [4.29, 6.96, 43.74], [0.74, 6.96, 42.17], [3.41, 5.45, 42.17], [2.52, 6.96, 40.6], [5.19, 5.45, 40.6], [4.3, 6.96, 39.46], [1.63, 5.45, 39.46], [0.73, 6.96, 38.31], [3.4, 5.45, 38.31], [5.18, 5.46, 36.75], [2.52, 6.98, 36.74], [1.63, 5.45, 35.22], [4.28, 6.96, 35.17], [3.38, 5.49, 34.08], [0.72, 6.99, 34.06], [5.2, 5.43, 32.96], [2.46, 6.95, 32.91], [1.72, 5.47, 31.36], [2.61, 9.99, 52.79], [4.28, 9.99, 51.38], [1.69, 8.48, 51.46], [0.73, 9.99, 50.38], [3.43, 8.48, 50.25], [2.5, 9.98, 49.15], [5.22, 8.47, 49.18], [1.62, 8.47, 47.62], [4.31, 9.98, 47.61], [3.41, 8.47, 46.03], [0.74, 9.98, 46.03], [5.19, 8.47, 44.89], [2.52, 9.98, 44.89], [1.62, 8.47, 43.74], [4.29, 9.98, 43.74], [0.74, 9.98, 42.17], [3.41, 8.47, 42.17], [2.52, 9.98, 40.6], [5.19, 8.47, 40.6], [4.3, 9.98, 39.46], [1.63, 8.47, 39.46], [0.73, 9.98, 38.31], [3.4, 8.47, 38.31], [5.17, 8.47, 36.73], [2.52, 9.97, 36.73], [1.64, 8.46, 35.19], [4.27, 9.98, 35.18], [3.42, 8.48, 33.93], [0.72, 9.97, 34.08], [5.22, 8.48, 32.97], [2.45, 10.0, 32.93], [1.56, 8.51, 31.36]], "relaxed_positions_A": [[2.9, 1.99, 8.05], [3.96, 0.12, 7.69], [5.34, 0.02, 9.5], [2.67, 15.09, 9.5], [1.36, 1.86, 9.58], [1.43, 5.79, 9.46], [3.94, 15.08, 11.3], [2.63, 5.66, 11.39], [2.69, 1.87, 11.43], [3.94, 3.78, 11.51], [0.0, 3.78, 13.3], [2.67, 3.78, 13.3], [1.4, 5.58, 13.3], [1.4, 1.98, 13.3], [3.95, 3.78, 15.11], [2.67, 1.89, 15.19], [2.67, 5.67, 15.19], [3.95, 0.0, 15.28], [0.0, 0.0, 17.08], [2.67, 0.0, 17.08], [1.4, 1.8, 17.08], [1.4, 5.75, 17.08], [3.95, 0.0, 18.88], [2.67, 5.67, 18.97], [2.67, 1.89, 18.97], [3.95, 3.78, 19.06], [0.0, 3.78, 20.86], [2.67, 3.78, 20.86], [1.4, 5.58, 20.86], [1.4, 1.98, 20.86], [3.95, 3.78, 22.66], [2.67, 1.89, 22.75], [2.67, 5.67, 22.75], [3.95, 0.0, 22.83], [0.0, 15.09, 24.62], [2.66, 15.1, 24.62], [1.37, 1.78, 24.59], [1.39, 5.78, 24.64], [3.95, 0.01, 26.41], [2.64, 5.69, 26.55], [2.66, 1.88, 26.44], [3.89, 3.79, 26.47], [0.03, 3.72, 28.17], [2.67, 3.7, 28.33], [1.43, 5.51, 28.48], [1.39, 1.92, 28.31], [4.01, 3.4, 29.95], [4.35, 4.07, 31.87], [2.9, 9.54, 8.05], [3.96, 7.68, 7.69], [5.34, 7.58, 9.5], [2.67, 7.54, 9.5], [1.36, 9.42, 9.58], [1.43, 13.35, 9.46], [3.94, 7.52, 11.3], [2.63, 13.21, 11.39], [2.69, 9.42, 11.43], [3.94, 11.33, 11.51], [0.0, 11.33, 13.3], [2.67, 11.33, 13.3], [1.4, 13.13, 13.3], [1.4, 9.53, 13.3], [3.95, 11.33, 15.11], [2.67, 9.44, 15.19], [2.67, 13.22, 15.19], [3.95, 7.55, 15.28], [0.0, 7.55, 17.08], [2.67, 7.55, 17.08], [1.4, 9.36, 17.08], [1.4, 13.31, 17.08], [3.95, 7.55, 18.88], [2.67, 13.22, 18.97], [2.67, 9.44, 18.97], [3.95, 11.33, 19.06], [0.0, 11.33, 20.86], [2.67, 11.33, 20.86], [1.4, 13.13, 20.86], [1.4, 9.53, 20.86], [3.95, 11.33, 22.66], [2.67, 9.44, 22.75], [2.67, 13.22, 22.75], [3.95, 7.55, 22.83], [-0.0, 7.59, 24.64], [2.67, 7.57, 24.65], [1.41, 9.38, 24.67], [1.4, 13.29, 24.63], [3.94, 7.57, 26.45], [2.71, 13.22, 26.5], [2.68, 9.47, 26.6], [3.99, 11.35, 26.59], [0.12, 11.42, 28.32], [2.79, 11.45, 28.45], [1.5, 13.22, 28.42], [1.53, 9.64, 28.58], [4.11, 11.63, 30.15], [4.35, 13.01, 31.76], [2.62, 13.0, 52.84], [4.29, 13.0, 51.43], [1.69, 11.49, 51.51], [0.73, 13.0, 50.43], [3.44, 11.49, 50.3], [2.51, 13.0, 49.2], [5.23, 11.49, 49.23], [1.63, 11.49, 47.67], [4.32, 13.0, 47.66], [3.42, 11.49, 46.08], [0.75, 13.0, 46.08], [5.2, 11.49, 44.94], [2.53, 13.0, 44.94], [1.63, 11.49, 43.79], [4.3, 13.0, 43.79], [0.74, 13.0, 42.22], [3.42, 11.49, 42.22], [2.53, 13.0, 40.65], [5.2, 11.49, 40.65], [4.31, 13.0, 39.51], [1.64, 11.49, 39.51], [0.74, 13.0, 38.36], [3.41, 11.49, 38.36], [5.18, 11.48, 36.79], [2.53, 13.0, 36.79], [1.65, 11.5, 35.23], [4.29, 13.02, 35.17], [3.41, 11.45, 34.05], [0.74, 12.98, 34.13], [5.21, 11.51, 33.01], [2.5, 13.0, 32.88], [1.53, 11.42, 31.4], [2.62, 0.91, 52.84], [4.29, 0.91, 51.43], [1.69, 14.51, 51.51], [0.73, 0.91, 50.43], [3.44, 14.51, 50.3], [2.51, 0.91, 49.2], [5.23, 14.51, 49.23], [1.63, 14.51, 47.67], [4.32, 0.91, 47.66], [3.42, 14.51, 46.08], [0.75, 0.91, 46.08], [5.2, 14.51, 44.94], [2.53, 0.91, 44.94], [1.63, 14.51, 43.79], [4.3, 0.91, 43.79], [0.74, 0.91, 42.22], [3.42, 14.51, 42.22], [2.53, 0.91, 40.65], [5.2, 14.51, 40.65], [4.31, 0.91, 39.51], [1.64, 14.51, 39.51], [0.74, 0.91, 38.36], [3.41, 14.51, 38.36], [5.19, 14.52, 36.78], [2.52, 0.91, 36.77], [1.63, 14.53, 35.17], [4.29, 0.9, 35.14], [3.39, 14.52, 34.01], [0.72, 0.9, 34.0], [5.18, 14.45, 32.85], [2.46, 0.91, 32.88], [1.67, 14.5, 31.26], [2.62, 3.93, 52.84], [4.29, 3.93, 51.43], [1.69, 2.42, 51.51], [0.73, 3.93, 50.43], [3.44, 2.42, 50.3], [2.51, 3.93, 49.2], [5.23, 2.42, 49.23], [1.63, 2.42, 47.67], [4.32, 3.93, 47.66], [3.42, 2.42, 46.08], [0.75, 3.93, 46.08], [5.2, 2.42, 44.94], [2.53, 3.93, 44.94], [1.63, 2.42, 43.79], [4.3, 3.93, 43.79], [0.74, 3.93, 42.22], [3.42, 2.42, 42.22], [2.53, 3.93, 40.65], [5.2, 2.42, 40.65], [4.31, 3.93, 39.51], [1.64, 2.42, 39.51], [0.74, 3.93, 38.36], [3.41, 2.42, 38.36], [5.18, 2.41, 36.79], [2.53, 3.93, 36.8], [1.64, 2.39, 35.19], [4.28, 3.92, 35.19], [3.4, 2.4, 34.02], [0.75, 3.93, 34.16], [5.21, 2.46, 32.96], [2.5, 3.94, 32.92], [1.58, 2.42, 31.33], [2.62, 6.96, 52.84], [4.29, 6.96, 51.43], [1.69, 5.45, 51.51], [0.73, 6.96, 50.43], [3.44, 5.45, 50.3], [2.51, 6.96, 49.2], [5.23, 5.44, 49.23], [1.63, 5.44, 47.67], [4.32, 6.95, 47.66], [3.42, 5.44, 46.08], [0.75, 6.95, 46.08], [5.2, 5.44, 44.94], [2.53, 6.95, 44.94], [1.63, 5.44, 43.79], [4.3, 6.95, 43.79], [0.74, 6.95, 42.22], [3.42, 5.44, 42.22], [2.53, 6.95, 40.65], [5.2, 5.44, 40.65], [4.31, 6.95, 39.51], [1.64, 5.44, 39.51], [0.74, 6.95, 38.36], [3.41, 5.44, 38.36], [5.18, 5.46, 36.8], [2.52, 6.98, 36.78], [1.64, 5.44, 35.23], [4.28, 6.96, 35.18], [3.39, 5.48, 34.09], [0.73, 6.98, 34.07], [5.21, 5.42, 32.96], [2.46, 6.94, 32.91], [1.68, 5.46, 31.36], [2.62, 9.98, 52.84], [4.29, 9.98, 51.43], [1.69, 8.47, 51.51], [0.73, 9.98, 50.43], [3.44, 8.47, 50.3], [2.51, 9.98, 49.2], [5.23, 8.47, 49.23], [1.63, 8.47, 47.67], [4.32, 9.98, 47.66], [3.42, 8.47, 46.08], [0.75, 9.98, 46.08], [5.2, 8.47, 44.94], [2.53, 9.98, 44.94], [1.63, 8.47, 43.79], [4.3, 9.98, 43.79], [0.74, 9.98, 42.22], [3.42, 8.47, 42.22], [2.53, 9.98, 40.65], [5.2, 8.47, 40.65], [4.31, 9.98, 39.51], [1.64, 8.47, 39.51], [0.74, 9.98, 38.36], [3.41, 8.47, 38.36], [5.18, 8.47, 36.77], [2.53, 9.96, 36.77], [1.64, 8.46, 35.19], [4.27, 9.97, 35.18], [3.42, 8.47, 33.93], [0.73, 9.96, 34.09], [5.23, 8.47, 32.97], [2.45, 9.99, 32.93], [1.56, 8.5, 31.36]], "largest_force_eV_per_A": 0.057}, "notes_on_the_results": {"warnings": ["Cu₃VS₄'s bare levels, and so the dipole, are those of its partly filled plane, and may be far from a real surface's. So may the line-up, where the crystals hardly bond.", "The slab of NaScO₂ carries a field, by which its levels are put 0.49 eV lower at the interface than in its middle. The values are less sure for that.", "In the slab of NaScO₂, the elements' potentials have shifted from the bulk's by amounts that differ by 0.44 eV, and their mean places its edges.", "Alone, the slab of NaScO₂ has states deep in its gap, as a face that isn't fully reconstructed does. Its bare levels, the dipole and the work may therefore be far from a real surface's, and so may the line-up where the crystals hardly bond.", "The joined cell has rearranged, moving an atom of Cu in Cu₃VS₄ by 2.8 Å, and another search could end elsewhere.", "The crystals have begun to react or mix, and the values include that. These atoms have lost at least half of their shortest bonds to their own crystal, and are bonded to the other: 2 Cu of Cu₃VS₄ (from S to O).", "Alone, the slab of Cu₃VS₄ has rearranged, moving an atom of Cu by 2.8 Å. Its bare levels are that slab's, and the work is measured against it."]}, "run_times": ["structure search with the learned potential PET-MAD and D3 (256 atoms): 423 s on 16 vCPUs (AMD EPYC).", "r²SCAN+rVV10 potentials and edges of a bulk crystal in our DFT code, 2 runs (4 to 8 atoms): 4 to 8 s each on 16 vCPUs (AMD EPYC).", "HSE06 band edges of a bulk crystal in our DFT code, 2 runs (4 to 8 atoms): 6 to 13 s each on 16 vCPUs (AMD EPYC).", "r²SCAN+rVV10 relaxation of a slab in our DFT code (256 atoms): 4,860 s on 60 vCPUs (Intel Xeon).", "r²SCAN+rVV10 single point of a slab in our DFT code (256 atoms): 1,091 s on 60 vCPUs (AMD EPYC).", "r²SCAN+rVV10 relaxation of a slab in our DFT code, 2 runs (96 to 160 atoms): 178 to 410 s each on 16 vCPUs (Intel Xeon).", "r²SCAN+rVV10 single point of a slab in our DFT code, 2 runs (96 to 160 atoms): 109 to 153 s each on 16 vCPUs (Intel Xeon).", "r²SCAN+rVV10 relaxation of a slab in our DFT code, with no result as it stopped with an error, 2 runs: 1,799 to 2,726 s each on 16 vCPUs (Intel Xeon).", "r²SCAN+rVV10 single point of a slab in our DFT code, with no result as it stopped with an error, 2 runs: 698 to 723 s each on 16 vCPUs (Intel Xeon)."]}